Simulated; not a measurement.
{"formula": "AuTaTe5", "space_group": "Cmcm", "property": "Bader charges", "method": {"name": "r²SCAN+rVV10, with Bader's analysis of the density", "program": "our DFT code", "known_error": "In our tests on over 100 crystals, our DFT code's and VASP's mean charges of an element differed by 0.01 e in the median, and by about 0.3 e at most, in perchlorates, where our DFT code's match a calculation with all the electrons."}, "notes": ["Sites are numbered by element in the order of the structure's list, and are given only where an element's atoms differ by 0.05 e or more.", "A Bader charge is not an oxidation state: in a salt it's usually smaller, and in an alloy it also counts how the atoms share the space.", "Our own script averages the atoms' charges, and gives any maximum of the density on a bond between two like atoms of a non-metal or metalloid to those atoms.", "Electrons between the atoms, as in an electride, count as an atom's unless the density has a maximum there.", "The values leave out spin–orbit coupling."], "structure": {"cell": {"a": 3.803, "b": 13.762, "c": 15.798}, "sites": [["Au", "4a", 0, 0, 0], ["Ta", "4c", 0, 0.5025, 0.25], ["Te", "4c", 0, 0.1578, 0.25], ["Te", "8f", 0, 0.1071, 0.6544], ["Te", "8f", 0, 0.395, 0.5875]], "relaxed_in": "r²SCAN+rVV10", "starting_structure": "a guess, made by putting other elements into another crystal's structure, and relaxing or resizing it with learned potentials"}, "values": {"mean_charges_e": {"Au": -0.32, "Ta": 1.42, "Te": -0.22}, "charges_of_unlike_sites_e": {"Te1": -0.39, "Te2": -0.33, "Te3": -0.03}, "mean_basin_volumes_Å3": {"Au": 22.3, "Ta": 14.9, "Te": 33.9}}, "ground_state": {"method": "r²SCAN+rVV10", "program": "our DFT code", "energy_above_hull_meV_per_atom": 0, "magnetic_order": "none"}, "run_times": {"this_property": ["Our DFT code, r²SCAN+rVV10 single point with Bader charges (14 atoms, 324 k-points): 25 s on 16 vCPUs (AMD EPYC)."]}}